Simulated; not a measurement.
{"series": "Thermal ALD from Pt(acac)2 and SiH4", "what_changes": "the film or its face", "about": "These values are gathered from the members' own records, and the series may have further members that aren't given here. A pair of members is compared in the methods that have both. The methods disagree on it if two put it in opposite orders, each by more than any stated margin, and it's otherwise too close to tell if one is within that margin. Signs are counted likewise. A percentage is null where the mean size is within the margin. Agreement between methods doesn't show that they're right.", "quantities": [{"quantity": "the lowest temperature at which one dose of the precursor by itself leaves a C atom a nm² in broken ligands, in K", "methods_and_checks": ["Our own mean-field simulations of thermal ALD on one face of the film, every 25 °C from 50 to 650 °C, with rate constants from plane-wave DFT: rev-vdW-DF2's structures and vibrations, and each functional's single points. Doses are 10 Pa of the precursor for 2 s and 100 Pa of each co-reactant for 10 s. optB88-vdW is close kin to rev-vdW-DF2, and RPBE has no dispersion, which can give a molecule a false barrier to landing. The model has only the film's own surface and buries free carbon only where a quantity says so, so it can miss the decomposition that ends a real window. It assumes that by-products never return, so that an uphill cycle can run, that a dose of Si or B limits itself, and that just one layer of a compound film can react in a cycle, and mixes freely. It also assumes that H and a co-reactant's own species don't crowd the precursor's, though in DFT's layers they do. Many windows rest on that, so a note gives rev-vdW-DF2's value with shared crowding where it differs. Each cycle has its own list of steps, whose choice can change a carbon-bearing precursor's growth hundreds of times, and decide whether there is any. A full layer can jam, since a step's products need their whole size in it, which can give a false lack of growth. Growth can be very sensitive to those sizes: making one residue 7% smaller cut one cycle's a hundredfold, and giving fragments that differ only in H their own sizes, in place of one, moved some onsets by over 200 K, in several functionals alike. Growth counts as the film's where it's near its composition, the precursor doesn't go on depositing with its residues, and no one foreign solid stays favoured, with over one atom a nm² of its foreign elements on the face, through all the doses (in unlimited growth, the precursor's) of the last cycle, or of most of the last ones where they swing. One usually is after some dose, so a real film may be impure. Growth doesn't count as self-limited where a longer dose of the precursor, or of a co-reactant with Al or Zn, was found to raise the deposit steeply, to several layers. All four functionals put every checked deposition from a halide, a carbonyl or RuO4 too far uphill, by about half of its enthalpy's mean size, so a lack of growth, or etching, may be false even where they agree. This model missed our pass mark against published processes (70% of each outcome right, and temperatures within 50 K, better than guessing their median and 75% in order). So did an earlier version, whose cases guided its changes. It ran at its own doses, on flat faces, and is fitted to no case, but wasn't built blind to any. Growth counted, self-limited or not, at any temperature that the paper tried, unless one foreign solid stayed favoured. The figures are rev-vdW-DF2's. Its new cases are too few for a pass. Of 6 processes that grew the metal, it grew it in 3, but all of those are just old cases with one more dose. In 6 that grew an oxide or a nitride, it grew no metal, but nothing else either. For 7 precursors, its temperatures of decomposition were a mean 219 K from the published ones (42% of the absolute temperature; +162 K with its sign), or 120 K (23%; +40 K) if their carbon can become graphite, against 85 K for guessing their median. Many of the published ones are only upper bounds, and one is disputed. On the old cases, which are no test of the changes, it grew the metal in 19 of the 24 that did (RPBE in 4, and rev-vdW-DF2 in 2 if every adsorbate crowds every other), and wrongly in 3 of the 11 that didn't. It was off by 78 K (16%; +58 K) in 18 lowest reported temperatures of growth, against 47 K for guessing, and by 267 K (50%; +255 K) in 8 of decomposition, or 126 K (24%; +37 K) with graphite, against 86 K. Temperatures outside 50 to 650 °C count as those ends, and without graphite 9 of the 15 precursors didn't decompose below 650 °C. Most of the processes that grew the metal burn the ligands of Ru, Rh or Ir, and none confirms the model's growth from a chloride, or of a silicide or an aluminide. The model also missed our pass mark on published processes for Co, Cu, Ni, Pt, W and four nitrides, with no silicide or aluminide among them. They were listed beforehand, but the model was then changed after runs on closely related cycles, and a few weren't calculated. In rev-vdW-DF2 it grew the metal in 13 of 15 that did (7 if every adsorbate crowds every other, and 4 in RPBE), though two of those were only a Cu precursor's own decomposition. The count stayed at 13 until more of nitrogen's steps were added, which made it 14, but that came after these results had been seen, so the gain is no test. It grew the metal in just 2 of 12 more that had been set aside as poorer tests. It grew a conducting nitride in 2 of 10 that did, and only from 450 °C. Of 28 that gave an oxide, another nitride or nothing, it wrongly grew the conductor in 11 (4 with that crowding), and nothing in 14. With O₂ or O₃ as the only co-reactant, all 12 processes of Co, Cu, Ni and W really gave oxides, but it gave the metal in 7. It was off by a mean 122 K (23% of the absolute temperature; +89 K with its sign) in 11 lowest reported temperatures of growth, most of all on the nitrides, against 79 K for guessing their median. In 11 temperatures of decomposition, many only bounds and none on Cu or Ni, it was off by 264 K (51%; +264 K), or 135 K (26%; +84 K) with graphite, against 66 K. Those figures count as 650 °C the 2 that didn't grow below that, and the 7 that didn't decompose (1 with graphite)."], "members": [{"member": "Pt(111)", "note": "None up to 923 K in RPBE. Perhaps lower in rev-vdW-DF2, r²SCAN+rVV10 and optB88-vdW. The precursor's carbon has no sink in the model's main runs, so any that stays shuts the face, and limits the growth by assumption. A lack of deposition by the precursor alone, or a window's upper end, is therefore no sign that it's stable. In the other limit, if its carbon can also become graphite with no barrier, which may be too easy, the precursor alone first goes on depositing at 175 °C in rev-vdW-DF2. Only bare C atoms and chains become graphite, so any other fragments can jam the face, and delay that by over 100 K.", "rev-vdW-DF2": 323.0, "r²SCAN+rVV10": 323.0, "optB88-vdW": 323.0}, {"member": "PtSi(011)", "note": "None up to 923 K in RPBE. Perhaps lower in rev-vdW-DF2, r²SCAN+rVV10 and optB88-vdW. The precursor's carbon has no sink in the model's main runs, so any that stays shuts the face, and limits the growth by assumption. A lack of deposition by the precursor alone, or a window's upper end, is therefore no sign that it's stable. In the other limit, if its carbon can also become graphite with no barrier, which may be too easy, the precursor alone still stops up to 650 °C in rev-vdW-DF2. Other residues, or fragments that don't reach bare C, can still shut the face, so that is no sign of stability either. Near or below the simulated amounts of O*, DFT's layers rebuild the face or react, so their saturation is unsure, and a real face may go on reacting.", "rev-vdW-DF2": 323.0, "r²SCAN+rVV10": 323.0, "optB88-vdW": 323.0}], "agreement": {"margin": 25.0, "all methods": {"on_each_member's_sign": {"agree": 2, "disagree": 0}, "on_each_pair's_order": {"agree": 0, "disagree": 0, "too_close_to_tell": 1}}, "r²SCAN+rVV10 against rev-vdW-DF2": {"on_each_member's_sign": {"agree": 2, "disagree": 0}, "on_each_pair's_order": {"agree": 0, "disagree": 0, "too_close_to_tell": 1}, "mean_difference": 0.0, "mean_absolute_difference_as_percent_of_the_mean_size": 0.0, "mean_absolute_difference_in_changes_between_members_as_percent_of_their_mean_size": null}, "optB88-vdW against rev-vdW-DF2": {"on_each_member's_sign": {"agree": 2, "disagree": 0}, "on_each_pair's_order": {"agree": 0, "disagree": 0, "too_close_to_tell": 1}, "mean_difference": 0.0, "mean_absolute_difference_as_percent_of_the_mean_size": 0.0, "mean_absolute_difference_in_changes_between_members_as_percent_of_their_mean_size": null}}}, {"quantity": "the width of the film's window of self-limited growth up to 400 °C, in K (25 for each temperature in it)", "methods_and_checks": ["Our own mean-field simulations of thermal ALD on one face of the film, every 25 °C from 50 to 650 °C, with rate constants from plane-wave DFT: rev-vdW-DF2's structures and vibrations, and each functional's single points. Doses are 10 Pa of the precursor for 2 s and 100 Pa of each co-reactant for 10 s. optB88-vdW is close kin to rev-vdW-DF2, and RPBE has no dispersion, which can give a molecule a false barrier to landing. The model has only the film's own surface and buries free carbon only where a quantity says so, so it can miss the decomposition that ends a real window. It assumes that by-products never return, so that an uphill cycle can run, that a dose of Si or B limits itself, and that just one layer of a compound film can react in a cycle, and mixes freely. It also assumes that H and a co-reactant's own species don't crowd the precursor's, though in DFT's layers they do. Many windows rest on that, so a note gives rev-vdW-DF2's value with shared crowding where it differs. Each cycle has its own list of steps, whose choice can change a carbon-bearing precursor's growth hundreds of times, and decide whether there is any. A full layer can jam, since a step's products need their whole size in it, which can give a false lack of growth. Growth can be very sensitive to those sizes: making one residue 7% smaller cut one cycle's a hundredfold, and giving fragments that differ only in H their own sizes, in place of one, moved some onsets by over 200 K, in several functionals alike. Growth counts as the film's where it's near its composition, the precursor doesn't go on depositing with its residues, and no one foreign solid stays favoured, with over one atom a nm² of its foreign elements on the face, through all the doses (in unlimited growth, the precursor's) of the last cycle, or of most of the last ones where they swing. One usually is after some dose, so a real film may be impure. Growth doesn't count as self-limited where a longer dose of the precursor, or of a co-reactant with Al or Zn, was found to raise the deposit steeply, to several layers. All four functionals put every checked deposition from a halide, a carbonyl or RuO4 too far uphill, by about half of its enthalpy's mean size, so a lack of growth, or etching, may be false even where they agree. This model missed our pass mark against published processes (70% of each outcome right, and temperatures within 50 K, better than guessing their median and 75% in order). So did an earlier version, whose cases guided its changes. It ran at its own doses, on flat faces, and is fitted to no case, but wasn't built blind to any. Growth counted, self-limited or not, at any temperature that the paper tried, unless one foreign solid stayed favoured. The figures are rev-vdW-DF2's. Its new cases are too few for a pass. Of 6 processes that grew the metal, it grew it in 3, but all of those are just old cases with one more dose. In 6 that grew an oxide or a nitride, it grew no metal, but nothing else either. For 7 precursors, its temperatures of decomposition were a mean 219 K from the published ones (42% of the absolute temperature; +162 K with its sign), or 120 K (23%; +40 K) if their carbon can become graphite, against 85 K for guessing their median. Many of the published ones are only upper bounds, and one is disputed. On the old cases, which are no test of the changes, it grew the metal in 19 of the 24 that did (RPBE in 4, and rev-vdW-DF2 in 2 if every adsorbate crowds every other), and wrongly in 3 of the 11 that didn't. It was off by 78 K (16%; +58 K) in 18 lowest reported temperatures of growth, against 47 K for guessing, and by 267 K (50%; +255 K) in 8 of decomposition, or 126 K (24%; +37 K) with graphite, against 86 K. Temperatures outside 50 to 650 °C count as those ends, and without graphite 9 of the 15 precursors didn't decompose below 650 °C. Most of the processes that grew the metal burn the ligands of Ru, Rh or Ir, and none confirms the model's growth from a chloride, or of a silicide or an aluminide. The model also missed our pass mark on published processes for Co, Cu, Ni, Pt, W and four nitrides, with no silicide or aluminide among them. They were listed beforehand, but the model was then changed after runs on closely related cycles, and a few weren't calculated. In rev-vdW-DF2 it grew the metal in 13 of 15 that did (7 if every adsorbate crowds every other, and 4 in RPBE), though two of those were only a Cu precursor's own decomposition. The count stayed at 13 until more of nitrogen's steps were added, which made it 14, but that came after these results had been seen, so the gain is no test. It grew the metal in just 2 of 12 more that had been set aside as poorer tests. It grew a conducting nitride in 2 of 10 that did, and only from 450 °C. Of 28 that gave an oxide, another nitride or nothing, it wrongly grew the conductor in 11 (4 with that crowding), and nothing in 14. With O₂ or O₃ as the only co-reactant, all 12 processes of Co, Cu, Ni and W really gave oxides, but it gave the metal in 7. It was off by a mean 122 K (23% of the absolute temperature; +89 K with its sign) in 11 lowest reported temperatures of growth, most of all on the nitrides, against 79 K for guessing their median. In 11 temperatures of decomposition, many only bounds and none on Cu or Ni, it was off by 264 K (51%; +264 K), or 135 K (26%; +84 K) with graphite, against 66 K. Those figures count as 650 °C the 2 that didn't grow below that, and the 7 that didn't decompose (1 with graphite)."], "members": [{"member": "Pt(111)", "note": "The precursor's carbon has no sink in the model's main runs, so any that stays shuts the face, and limits the growth by assumption. A lack of deposition by the precursor alone, or a window's upper end, is therefore no sign that it's stable. In the other limit, if its carbon can also become graphite with no barrier, which may be too easy, the precursor alone first goes on depositing at 175 °C in rev-vdW-DF2. Only bare C atoms and chains become graphite, so any other fragments can jam the face, and delay that by over 100 K. Near or below the simulated amounts of Si*, DFT's layers rebuild the face or react, so their saturation is unsure, and a real face may go on reacting.", "rev-vdW-DF2": 0.0, "r²SCAN+rVV10": 0.0, "optB88-vdW": 0.0, "RPBE": 0.0}, {"member": "PtSi(011)", "note": "The precursor's carbon has no sink in the model's main runs, so any that stays shuts the face, and limits the growth by assumption. A lack of deposition by the precursor alone, or a window's upper end, is therefore no sign that it's stable. In the other limit, if its carbon can also become graphite with no barrier, which may be too easy, the precursor alone still stops up to 650 °C in rev-vdW-DF2. Other residues, or fragments that don't reach bare C, can still shut the face, so that is no sign of stability either. Near or below the simulated amounts of O* and Si*, DFT's layers rebuild the face or react, so their saturation is unsure, and a real face may go on reacting.", "rev-vdW-DF2": 0.0, "r²SCAN+rVV10": 0.0, "optB88-vdW": 0.0, "RPBE": 0.0}], "agreement": {"margin": 25.0, "all methods but RPBE": {"on_each_member's_sign": {"agree": 0, "disagree": 0, "too_close_to_tell": 2}, "on_each_pair's_order": {"agree": 0, "disagree": 0, "too_close_to_tell": 1}}, "all methods": {"on_each_member's_sign": {"agree": 0, "disagree": 0, "too_close_to_tell": 2}, "on_each_pair's_order": {"agree": 0, "disagree": 0, "too_close_to_tell": 1}}, "r²SCAN+rVV10 against rev-vdW-DF2": {"on_each_member's_sign": {"agree": 0, "disagree": 0, "too_close_to_tell": 2}, "on_each_pair's_order": {"agree": 0, "disagree": 0, "too_close_to_tell": 1}, "mean_difference": 0.0, "mean_absolute_difference_as_percent_of_the_mean_size": null, "mean_absolute_difference_in_changes_between_members_as_percent_of_their_mean_size": null}, "optB88-vdW against rev-vdW-DF2": {"on_each_member's_sign": {"agree": 0, "disagree": 0, "too_close_to_tell": 2}, "on_each_pair's_order": {"agree": 0, "disagree": 0, "too_close_to_tell": 1}, "mean_difference": 0.0, "mean_absolute_difference_as_percent_of_the_mean_size": null, "mean_absolute_difference_in_changes_between_members_as_percent_of_their_mean_size": null}, "RPBE against rev-vdW-DF2": {"on_each_member's_sign": {"agree": 0, "disagree": 0, "too_close_to_tell": 2}, "on_each_pair's_order": {"agree": 0, "disagree": 0, "too_close_to_tell": 1}, "mean_difference": 0.0, "mean_absolute_difference_as_percent_of_the_mean_size": null, "mean_absolute_difference_in_changes_between_members_as_percent_of_their_mean_size": null}}}]}